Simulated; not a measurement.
{"series": "A film of ZrO₂, 8 cation planes thick, at the polar bulk's lattice, between O-ended IrO₂(100) electrodes", "what_changes": "the film's phase, on a face of the fluorite's cube", "about": "These values are gathered from the members' own records, and the series may have further members that aren't given here. A pair of members is compared in the methods that have both. The methods disagree on it if two put it in opposite orders, each by more than any stated margin, and it's otherwise too close to tell if one is within that margin. Signs are counted likewise. A percentage is null where the mean size is within the margin. Agreement between methods doesn't show that they're right.", "quantities": [{"quantity": "the mean of the two faces' electron barriers, with HSE06's band edges, in eV", "methods_and_checks": ["Each is a shorted, periodic stack at 0 K, relaxed in r²SCAN+rVV10 in VASP from one domain, with interfaces that the learned potential PET-MAD proposed. The other methods are single points on that structure. The electrodes are strained onto the film, by amounts and in cells that can differ between members. An alloy is one ordered arrangement. A stack with an electrode of pure Fe, Co or Ni has collinear spin, and any other has no spin, even if it's magnetic. A barrier is the distance from the Fermi level to the film's band edge, extrapolated to its outermost cations along the straight line of the electrostatic potential at its middle's atoms, whose slope is the field. In a polar (001) fluorite that line is fitted with a tail from each face, which falls to 31% a plane, so its field is the one that the middle would have without the faces' distortions. The values with HSE06's edges are r²SCAN+rVV10's, moved by HSE06's shift of the edge in the film's bulk, so for one bulk their changes are r²SCAN+rVV10's own. These ideal interfaces miss our marks against measured ones, which are rough, oxidised and full of defects. Our 52 barriers with HSE06's edges are a mean of 0.6 eV (28%) off, counting three that we couldn't calculate as wholly wrong, and their changes between electrodes 0.47 eV (94%), with 71% of signs right. In GaN the Fermi level always came out too near the valence band, by up to 1.2 eV. In our own tests, HSE06 in the whole stack differed from its edges alone by a mean of 0.15 eV, and by up to 0.7 (25%). An electrode twice as thick moved two stacks' barriers by up to 0.07 eV (3%), and Quantum ESPRESSO matched VASP's PBEsol barriers to a mean of 0.01 eV (under 1%). Faces of nearly the same energy can have very different barriers, and the search can miss a lower one. Between HfO₂, Hf₀.₅Zr₀.₅O₂ and ZrO₂ on one electrode, beyond the usual shift between those films, 30% of the barriers differed by over 0.25 eV (14% of their mean), and the worst by 2.5 eV, which can reverse the change on switching. So such a difference may come from the face that was found, and not from the film or electrode."], "members": [{"member": "monoclinic (P2₁/c)", "note": "The film is reconstructed at a face, which can move a barrier by several tenths of an eV. It has doubts on a change in the film itself.", "HSE06's edges on r²SCAN+rVV10's line-up": 2.47}, {"member": "tetragonal (P4₂/nmc)", "note": "The film is reconstructed at a face, which can move a barrier by several tenths of an eV. It has doubts on a change in the film itself.", "HSE06's edges on r²SCAN+rVV10's line-up": 2.88}]}, {"quantity": "the mean of the two faces' electron barriers, in eV", "methods_and_checks": ["Each is a shorted, periodic stack at 0 K, relaxed in r²SCAN+rVV10 in VASP from one domain, with interfaces that the learned potential PET-MAD proposed. The other methods are single points on that structure. The electrodes are strained onto the film, by amounts and in cells that can differ between members. An alloy is one ordered arrangement. A stack with an electrode of pure Fe, Co or Ni has collinear spin, and any other has no spin, even if it's magnetic. A barrier is the distance from the Fermi level to the film's band edge, extrapolated to its outermost cations along the straight line of the electrostatic potential at its middle's atoms, whose slope is the field. In a polar (001) fluorite that line is fitted with a tail from each face, which falls to 31% a plane, so its field is the one that the middle would have without the faces' distortions. These ideal interfaces miss our marks against measured ones, which are rough, oxidised and full of defects. Our 52 barriers with HSE06's edges are a mean of 0.6 eV (28%) off, counting three that we couldn't calculate as wholly wrong, and their changes between electrodes 0.47 eV (94%), with 71% of signs right. In GaN the Fermi level always came out too near the valence band, by up to 1.2 eV. In our own tests, HSE06 in the whole stack differed from its edges alone by a mean of 0.15 eV, and by up to 0.7 (25%). An electrode twice as thick moved two stacks' barriers by up to 0.07 eV (3%), and Quantum ESPRESSO matched VASP's PBEsol barriers to a mean of 0.01 eV (under 1%). Faces of nearly the same energy can have very different barriers, and the search can miss a lower one. Between HfO₂, Hf₀.₅Zr₀.₅O₂ and ZrO₂ on one electrode, beyond the usual shift between those films, 30% of the barriers differed by over 0.25 eV (14% of their mean), and the worst by 2.5 eV, which can reverse the change on switching. So such a difference may come from the face that was found, and not from the film or electrode."], "members": [{"member": "monoclinic (P2₁/c)", "note": "The film is reconstructed at a face, which can move a barrier by several tenths of an eV. It has doubts on a change in the film itself.", "r²SCAN+rVV10": 2.09, "PBEsol": 1.67, "LDA": 1.63, "RPBE": 1.79, "TASK": 2.62}, {"member": "tetragonal (P4₂/nmc)", "note": "The film is reconstructed at a face, which can move a barrier by several tenths of an eV. It has doubts on a change in the film itself.", "r²SCAN+rVV10": 2.46, "PBEsol": 2.01, "LDA": 1.97, "RPBE": 2.1, "TASK": 2.93}], "agreement": {"margin": 0.05, "all methods": {"on_each_member's_sign": {"agree": 2, "disagree": 0}, "on_each_pair's_order": {"agree": 1, "disagree": 0}}, "PBEsol against r²SCAN+rVV10": {"on_each_member's_sign": {"agree": 2, "disagree": 0}, "on_each_pair's_order": {"agree": 1, "disagree": 0}, "mean_difference": -0.435, "mean_absolute_difference_as_percent_of_the_mean_size": 19.1, "mean_absolute_difference_in_changes_between_members_as_percent_of_their_mean_size": 8.1}, "LDA against r²SCAN+rVV10": {"on_each_member's_sign": {"agree": 2, "disagree": 0}, "on_each_pair's_order": {"agree": 1, "disagree": 0}, "mean_difference": -0.475, "mean_absolute_difference_as_percent_of_the_mean_size": 20.9, "mean_absolute_difference_in_changes_between_members_as_percent_of_their_mean_size": 8.1}, "RPBE against r²SCAN+rVV10": {"on_each_member's_sign": {"agree": 2, "disagree": 0}, "on_each_pair's_order": {"agree": 1, "disagree": 0}, "mean_difference": -0.33, "mean_absolute_difference_as_percent_of_the_mean_size": 14.5, "mean_absolute_difference_in_changes_between_members_as_percent_of_their_mean_size": 16.2}, "TASK against r²SCAN+rVV10": {"on_each_member's_sign": {"agree": 2, "disagree": 0}, "on_each_pair's_order": {"agree": 1, "disagree": 0}, "mean_difference": 0.5, "mean_absolute_difference_as_percent_of_the_mean_size": 22.0, "mean_absolute_difference_in_changes_between_members_as_percent_of_their_mean_size": 16.2}}}]}